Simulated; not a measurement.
{"material": "amorphous Si₆₈Al₃₂ oxynitride with 32% N", "family": "silicate, aluminate and oxynitride glasses", "design": {"Al": 32, "Mg": 0, "Sr": 0, "La": 0, "Y": 0, "Sc": 0, "Ta": 0, "Ti": 0, "nitrogen": 32}, "nominal_atomic_percent": {"Si": 26.29, "Al": 12.37, "O": 41.71, "N": 19.63}, "method": "One small cell of this glass, which a learned potential quenched from the melt. r²SCAN in the DFT code relaxed the atoms without spin, in a cell whose volume the potential had set, and HSE06 was run on the result. A gap lies between a cell's highest filled and lowest empty levels at Γ, so tail and defect states count. The formation energy is from the elements' crystals and O₂ and N₂ molecules, with no correction. The quench is many orders of magnitude faster than any real melt's, and the glass has no hydrogen or pores, so a deposited film may be denser or lighter. This composition may crystallise, unmix or lose nitrogen when it is really melted.", "check_against_measurements": "None of these values has been checked against measurements.", "atoms_in_the_cell": {"Al": 10, "N": 16, "O": 33, "Si": 21}, "shows_crystalline_order": false, "formation_energy_ev_per_atom": -2.274, "r2scan_gap_ev": 3.661, "hse06_gap_ev": 4.611, "relaxation": {"converged": true, "steps": 6, "energy_change_ev": -0.114, "largest_force_left_ev_per_angstrom": 0.061}, "structure_from_the_learned_potential": {"cubic_cell_side_angstrom": 9.976, "positions_angstrom": {"Al": [[8.797, 4.465, 0.973], [0.587, 5.838, 5.302], [0.06, 1.994, 1.426], [4.077, 0.994, 9.848], [8.554, 2.577, 8.62], [9.509, 9.503, 3.435], [4.954, 4.353, 9.596], [2.844, 6.288, 8.896], [6.131, 2.019, 6.199], [4.447, 3.499, 2.087]], "N": [[3.905, 7.333, 0.045], [9.398, 2.264, 6.924], [1.959, 7.18, 5.241], [5.225, 9.763, 8.942], [5.915, 7.792, 1.84], [0.549, 4.847, 6.889], [8.708, 6.739, 8.307], [8.266, 9.646, 7.86], [2.939, 3.603, 3.242], [2.123, 2.328, 6.041], [6.089, 0.177, 6.288], [4.806, 2.912, 5.211], [0.278, 3.745, 1.858], [2.534, 0.92, 8.783], [1.405, 8.909, 3.055], [6.127, 2.92, 2.722]], "O": [[6.055, 7.42, 8.188], [8.945, 6.216, 4.863], [5.622, 9.703, 3.74], [3.035, 1.068, 3.821], [9.822, 1.534, 9.614], [8.459, 8.333, 2.756], [0.673, 3.969, 4.619], [3.675, 4.826, 8.585], [6.433, 0.587, 1.418], [6.527, 4.945, 9.091], [7.017, 5.565, 6.608], [1.226, 5.923, 3.188], [2.944, 9.711, 6.208], [8.77, 1.181, 2.492], [4.726, 5.147, 1.338], [6.97, 7.771, 5.083], [6.837, 1.916, 8.019], [3.39, 7.65, 7.683], [3.47, 7.14, 2.741], [0.387, 8.886, 9.45], [9.328, 0.027, 5.119], [4.513, 2.707, 0.404], [3.918, 9.962, 1.608], [1.171, 6.124, 9.205], [1.551, 1.055, 1.505], [7.916, 2.818, 0.734], [4.528, 7.966, 5.374], [8.088, 5.978, 1.427], [7.321, 2.854, 5.224], [7.912, 8.367, 0.231], [0.764, 0.201, 7.36], [6.453, 5.211, 4.185], [9.175, 4.247, 9.152]], "Si": [[4.718, 8.136, 8.787], [2.444, 0.215, 2.574], [9.95, 5.501, 8.333], [5.832, 8.919, 5.163], [2.04, 7.355, 3.509], [7.665, 7.534, 1.623], [2.303, 0.936, 7.045], [6.196, 3.574, 4.299], [0.628, 3.28, 6.208], [0.941, 0.399, 9.11], [1.33, 4.246, 3.067], [3.248, 2.52, 4.616], [6.58, 0.189, 7.917], [7.26, 1.887, 1.957], [3.101, 8.091, 6.086], [7.38, 6.195, 5.143], [9.251, 0.557, 6.625], [7.067, 6.13, 8.112], [4.514, 6.816, 1.531], [8.862, 8.364, 8.918], [5.499, 9.448, 2.161]]}}, "structure_relaxed_by_dft": {"cubic_cell_side_angstrom": 9.976, "positions_angstrom": {"Al": [[8.794, 4.481, 0.971], [0.583, 5.826, 5.286], [0.087, 2.009, 1.424], [4.078, 0.997, 9.855], [8.557, 2.58, 8.642], [9.499, 9.499, 3.444], [4.922, 4.369, 9.582], [2.831, 6.27, 8.886], [6.166, 2.011, 6.152], [4.445, 3.489, 2.086]], "N": [[3.899, 7.31, 0.041], [9.385, 2.27, 6.944], [1.954, 7.186, 5.266], [5.228, 9.766, 8.942], [5.907, 7.794, 1.834], [0.563, 4.86, 6.89], [8.694, 6.743, 8.306], [8.264, 9.667, 7.871], [2.926, 3.592, 3.247], [2.12, 2.317, 6.036], [6.085, 0.181, 6.278], [4.831, 2.906, 5.193], [0.272, 3.764, 1.855], [2.54, 0.907, 8.782], [1.414, 8.905, 3.065], [6.141, 2.927, 2.717]], "O": [[6.047, 7.433, 8.159], [8.937, 6.193, 4.865], [5.661, 9.71, 3.738], [3.082, 1.05, 3.839], [9.848, 1.526, 9.626], [8.45, 8.332, 2.756], [0.647, 3.953, 4.626], [3.64, 4.806, 8.578], [6.449, 0.582, 1.416], [6.49, 4.972, 9.085], [7.005, 5.545, 6.604], [1.2, 5.922, 3.248], [2.981, 9.712, 6.23], [8.775, 1.212, 2.483], [4.704, 5.139, 1.337], [6.976, 7.768, 5.106], [6.821, 1.92, 8.005], [3.405, 7.634, 7.679], [3.46, 7.105, 2.751], [0.382, 8.875, 9.443], [9.311, 0.044, 5.117], [4.496, 2.709, 0.396], [3.932, 9.956, 1.63], [1.152, 6.142, 9.209], [1.583, 1.092, 1.566], [7.914, 2.807, 0.684], [4.522, 7.978, 5.334], [8.066, 5.983, 1.426], [7.353, 2.857, 5.194], [7.911, 8.386, 0.242], [0.767, 0.187, 7.348], [6.474, 5.207, 4.176], [9.174, 4.258, 9.146]], "Si": [[4.714, 8.128, 8.789], [2.459, 0.21, 2.605], [9.947, 5.513, 8.325], [5.841, 8.911, 5.157], [2.039, 7.35, 3.534], [7.652, 7.534, 1.616], [2.292, 0.924, 7.037], [6.22, 3.58, 4.301], [0.625, 3.285, 6.221], [0.943, 0.378, 9.086], [1.316, 4.238, 3.083], [3.266, 2.52, 4.625], [6.574, 0.21, 7.906], [7.268, 1.899, 1.941], [3.117, 8.088, 6.093], [7.377, 6.19, 5.15], [9.243, 0.566, 6.627], [7.045, 6.136, 8.095], [4.507, 6.809, 1.531], [8.85, 8.367, 8.919], [5.519, 9.447, 2.167]]}}, "run_times": ["a learned potential's quench at 7 K/ps in LAMMPS, 4 melts to a run, 4 runs (398 to 401 atoms): 5,588 to 5,755 s each on 4 vCPUs (AMD EPYC).", "a learned potential's quench of 6 small cells in LAMMPS (80 atoms): 252 s on 4 vCPUs (AMD EPYC).", "r²SCAN relaxation, 6 runs (80 to 83 atoms): 16 to 47 s each on 16 vCPUs (AMD EPYC).", "r²SCAN single point, 6 runs (80 to 83 atoms): 5 to 15 s each on 16 vCPUs (AMD EPYC, Intel Xeon).", "HSE06 single point, 6 runs (80 to 83 atoms): 12 to 42 s each on 16 vCPUs (AMD EPYC, Intel Xeon)."]}